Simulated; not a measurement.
{"series": "Diffusion of N as an interstitial along grain boundaries of MoSi2 (C11b)", "what_changes": "the boundary", "about": "These values are gathered from the members' own records, and the series may have further members that aren't given here. A pair of members is compared in the methods that have both. The methods disagree on it if two put it in opposite orders, each by more than any stated margin, and it's otherwise too close to tell if one is within that margin. Signs are counted likewise. A percentage is null where the mean size is within the margin. Agreement between methods doesn't show that they're right.", "quantities": [{"quantity": "migration barrier in the easiest direction, in eV", "methods_and_checks": ["r²SCAN forms and saddles in the DFT code, from a learned potential's search, with the other methods as single points on those structures, scaled to their own lattices. They're at 0 K, with one defect in a small periodic cell. Each migration barrier counts from the lowest state in its own cell, so a boundary that binds the mover can have a higher one than the crystal and still carry more. A migration barrier leaves out the cost of forming the defect. Antisites weren't sought beside a guest, while one of the host's own defects stands for any small group that was found with that atom less or more. Too few measurements could be compared to pass or fail our migration barriers in conducting compounds. The mean error of r²SCAN was 1.56 eV for 3 loosely measured activation energies of guests in films of TiN (205% of their size, with all of ours too high). Such measurements disagree widely, and a film may have open gaps between its grains."], "members": [{"member": "(103)[010] symmetric tilt boundary", "r²SCAN": 0.8, "PBEsol": 0.82, "RPBE": 0.7}, {"member": "(211) twin boundary", "r²SCAN": 0.97, "PBEsol": 0.9, "RPBE": 0.86}, {"member": "(112)[1-10] symmetric tilt boundary", "r²SCAN": 0.83, "PBEsol": 0.52, "RPBE": 0.54}, {"member": "(114)[1-10] symmetric tilt boundary", "r²SCAN": 1.88, "PBEsol": 1.38, "RPBE": 1.52}], "agreement": {"margin": 0.05, "all methods": {"on_each_member's_sign": {"agree": 4, "disagree": 0}, "on_each_pair's_order": {"agree": 5, "disagree": 0, "too_close_to_tell": 1}}, "PBEsol against r²SCAN": {"on_each_member's_sign": {"agree": 4, "disagree": 0}, "on_each_pair's_order": {"agree": 5, "disagree": 0, "too_close_to_tell": 1}, "mean_difference": -0.215, "mean_absolute_difference_as_percent_of_the_mean_size": 20.1, "mean_absolute_difference_in_changes_between_members_as_percent_of_their_mean_size": 53.3}, "RPBE against r²SCAN": {"on_each_member's_sign": {"agree": 4, "disagree": 0}, "on_each_pair's_order": {"agree": 5, "disagree": 0, "too_close_to_tell": 1}, "mean_difference": -0.215, "mean_absolute_difference_as_percent_of_the_mean_size": 19.2, "mean_absolute_difference_in_changes_between_members_as_percent_of_their_mean_size": 28.4}}}, {"quantity": "segregation energy of the lowest state, in eV (negative where it's bound)", "methods_and_checks": ["r²SCAN forms and saddles in the DFT code, from a learned potential's search, with the other methods as single points on those structures, scaled to their own lattices. They're at 0 K, with one defect in a small periodic cell. Each migration barrier counts from the lowest state in its own cell, so a boundary that binds the mover can have a higher one than the crystal and still carry more. A migration barrier leaves out the cost of forming the defect. Antisites weren't sought beside a guest, while one of the host's own defects stands for any small group that was found with that atom less or more. Too few measurements could be compared to pass or fail our migration barriers in conducting compounds. The mean error of r²SCAN was 1.56 eV for 3 loosely measured activation energies of guests in films of TiN (205% of their size, with all of ours too high). Such measurements disagree widely, and a film may have open gaps between its grains. The perfect crystal's energy, from which a segregation energy counts, is corrected to a cell of 432 sites, by a method's own change there, or else by that of r²SCAN (or RPBE, for RPBE+D4). In MoSi2 and WSi2 a defect's energy can converge slowly with the cell's size. So a weak binding's sign may differ at a lower coverage. "], "members": [{"member": "(103)[010] symmetric tilt boundary", "r²SCAN": -1.36, "PBEsol": -1.21, "RPBE": -1.12}, {"member": "(211) twin boundary", "r²SCAN": -2.37, "PBEsol": -1.92, "RPBE": -1.96}, {"member": "(112)[1-10] symmetric tilt boundary", "r²SCAN": -1.55, "PBEsol": -1.21, "RPBE": -1.2}, {"member": "(114)[1-10] symmetric tilt boundary", "r²SCAN": -2.58, "PBEsol": -2.23, "RPBE": -2.24}], "agreement": {"margin": 0.05, "all methods": {"on_each_member's_sign": {"agree": 4, "disagree": 0}, "on_each_pair's_order": {"agree": 5, "disagree": 0, "too_close_to_tell": 1}}, "PBEsol against r²SCAN": {"on_each_member's_sign": {"agree": 4, "disagree": 0}, "on_each_pair's_order": {"agree": 5, "disagree": 0, "too_close_to_tell": 1}, "mean_difference": 0.323, "mean_absolute_difference_as_percent_of_the_mean_size": 16.4, "mean_absolute_difference_in_changes_between_members_as_percent_of_their_mean_size": 20.3}, "RPBE against r²SCAN": {"on_each_member's_sign": {"agree": 4, "disagree": 0}, "on_each_pair's_order": {"agree": 6, "disagree": 0}, "mean_difference": 0.335, "mean_absolute_difference_as_percent_of_the_mean_size": 17.0, "mean_absolute_difference_in_changes_between_members_as_percent_of_their_mean_size": 11.6}}}, {"quantity": "migration barrier in the easiest direction less the perfect crystal's, in eV", "methods_and_checks": ["r²SCAN forms and saddles in the DFT code, from a learned potential's search, with the other methods as single points on those structures, scaled to their own lattices. They're at 0 K, with one defect in a small periodic cell. Each migration barrier counts from the lowest state in its own cell, so a boundary that binds the mover can have a higher one than the crystal and still carry more. A migration barrier leaves out the cost of forming the defect. Antisites weren't sought beside a guest, while one of the host's own defects stands for any small group that was found with that atom less or more. Too few measurements could be compared to pass or fail our migration barriers in conducting compounds. The mean error of r²SCAN was 1.56 eV for 3 loosely measured activation energies of guests in films of TiN (205% of their size, with all of ours too high). Such measurements disagree widely, and a film may have open gaps between its grains."], "members": [{"member": "(103)[010] symmetric tilt boundary", "r²SCAN": -0.16, "PBEsol": -0.12, "RPBE": -0.17}, {"member": "(211) twin boundary", "r²SCAN": 0.01, "PBEsol": -0.04, "RPBE": -0.01}, {"member": "(112)[1-10] symmetric tilt boundary", "r²SCAN": -0.13, "PBEsol": -0.42, "RPBE": -0.33}, {"member": "(114)[1-10] symmetric tilt boundary", "r²SCAN": 0.92, "PBEsol": 0.44, "RPBE": 0.65}], "agreement": {"margin": 0.05, "all methods": {"on_each_member's_sign": {"agree": 3, "disagree": 0, "too_close_to_tell": 1}, "on_each_pair's_order": {"agree": 5, "disagree": 0, "too_close_to_tell": 1}}, "PBEsol against r²SCAN": {"on_each_member's_sign": {"agree": 3, "disagree": 0, "too_close_to_tell": 1}, "on_each_pair's_order": {"agree": 5, "disagree": 0, "too_close_to_tell": 1}, "mean_difference": -0.195, "mean_absolute_difference_as_percent_of_the_mean_size": 70.5, "mean_absolute_difference_in_changes_between_members_as_percent_of_their_mean_size": 53.3}, "RPBE against r²SCAN": {"on_each_member's_sign": {"agree": 3, "disagree": 0, "too_close_to_tell": 1}, "on_each_pair's_order": {"agree": 5, "disagree": 0, "too_close_to_tell": 1}, "mean_difference": -0.125, "mean_absolute_difference_as_percent_of_the_mean_size": 41.0, "mean_absolute_difference_in_changes_between_members_as_percent_of_their_mean_size": 28.4}}}, {"quantity": "activation energy of that mover's dilute flux in the easiest direction less the perfect crystal's, in eV (with the segregation energy counted)", "methods_and_checks": ["r²SCAN forms and saddles in the DFT code, from a learned potential's search, with the other methods as single points on those structures, scaled to their own lattices. They're at 0 K, with one defect in a small periodic cell. Each migration barrier counts from the lowest state in its own cell, so a boundary that binds the mover can have a higher one than the crystal and still carry more. A migration barrier leaves out the cost of forming the defect. Antisites weren't sought beside a guest, while one of the host's own defects stands for any small group that was found with that atom less or more. Too few measurements could be compared to pass or fail our migration barriers in conducting compounds. The mean error of r²SCAN was 1.56 eV for 3 loosely measured activation energies of guests in films of TiN (205% of their size, with all of ours too high). Such measurements disagree widely, and a film may have open gaps between its grains. The perfect crystal's energy, from which a segregation energy counts, is corrected to a cell of 432 sites, by a method's own change there, or else by that of r²SCAN (or RPBE, for RPBE+D4). In MoSi2 and WSi2 a defect's energy can converge slowly with the cell's size. So a weak binding's sign may differ at a lower coverage. "], "members": [{"member": "(103)[010] symmetric tilt boundary", "r²SCAN": -1.52, "PBEsol": -1.33, "RPBE": -1.29}, {"member": "(211) twin boundary", "r²SCAN": -2.35, "PBEsol": -1.96, "RPBE": -1.97}, {"member": "(112)[1-10] symmetric tilt boundary", "r²SCAN": -1.68, "PBEsol": -1.63, "RPBE": -1.53}, {"member": "(114)[1-10] symmetric tilt boundary", "r²SCAN": -1.66, "PBEsol": -1.8, "RPBE": -1.59}], "agreement": {"margin": 0.05, "all methods": {"on_each_member's_sign": {"agree": 4, "disagree": 0}, "on_each_pair's_order": {"agree": 5, "disagree": 0, "too_close_to_tell": 1}}, "PBEsol against r²SCAN": {"on_each_member's_sign": {"agree": 4, "disagree": 0}, "on_each_pair's_order": {"agree": 5, "disagree": 0, "too_close_to_tell": 1}, "mean_difference": 0.122, "mean_absolute_difference_as_percent_of_the_mean_size": 10.7, "mean_absolute_difference_in_changes_between_members_as_percent_of_their_mean_size": 68.9}, "RPBE against r²SCAN": {"on_each_member's_sign": {"agree": 4, "disagree": 0}, "on_each_pair's_order": {"agree": 5, "disagree": 0, "too_close_to_tell": 1}, "mean_difference": 0.207, "mean_absolute_difference_as_percent_of_the_mean_size": 11.5, "mean_absolute_difference_in_changes_between_members_as_percent_of_their_mean_size": 40.2}}}]}